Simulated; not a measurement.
{"series": "Local modes of v_Te–H_i in zinc-blende CdTe, by charge", "what_changes": "the charge", "about": "These values are gathered from the members' own records, and the series may have further members that aren't given here. A pair of members is compared in the methods that have both. The methods disagree on it if two put it in opposite orders, each by more than any stated margin, and it's otherwise too close to tell if one is within that margin. Signs are counted likewise. A percentage is null where the mean size is within the margin. Agreement between methods doesn't show that they're right.", "quantities": [{"quantity": "the harmonic wavenumber of the highest local vibrational mode of the defect's light atoms and their neighbours, in cm⁻¹", "methods_and_checks": ["Plane-wave PAW DFT in VASP, by finite displacements, in cells of 64 to 224 sites. Each method relaxes the defect itself, on one fixed lattice. A mode counts as local only outside the host's phonon bands, so a defect with none may still vibrate faster than one whose mode lies in a gap between them. Another method's value is for the mode that is highest in r²SCAN, though it may not be that method's own highest. It's r²SCAN's value times their ratio, which may be from a smaller cell or fewer k-points. A small v is a vacancy. For modes of H, r²SCAN passed a check against 43 measured lines, mostly stretches, in Si, Ge, III–V and II–VI compounds and oxides. Taking the anharmonic fundamental where one is given, it was 3.3% off on average and 12% at worst, and its changes between defects in one host were 15% off, with the right sign in all 61 that were over 3%. Ten of those stretches have only a harmonic value, which was 5% too high on average. With the same anharmonic shifts, HSE06 was about 4% off (mostly too high), PBEsol 6% (mostly too low) and RPBE 3%."], "members": [{"member": "-1", "note": "In r²SCAN it lies 669% above the host's phonon bands. The light atom with the largest share is H (100%), which is nearest to Cd at 1.92 Å and Cd at 1.92 Å.", "r²SCAN": 1217.0, "HSE06": 1206.0, "PBEsol": 1157.0, "RPBE": 1250.0}, {"member": "+1", "note": "In r²SCAN it lies 597% above the host's phonon bands. The light atom with the largest share is H (100%), which is nearest to Cd at 1.94 Å and Cd at 1.94 Å.", "r²SCAN": 1104.0, "HSE06": 1112.0, "PBEsol": 1086.0, "RPBE": 1100.0}], "agreement": {"margin": 10.0, "all methods": {"on_each_member's_sign": {"agree": 2, "disagree": 0}, "on_each_pair's_order": {"agree": 1, "disagree": 0}}, "HSE06 against r²SCAN": {"on_each_member's_sign": {"agree": 2, "disagree": 0}, "on_each_pair's_order": {"agree": 1, "disagree": 0}, "mean_difference": -1.5, "mean_absolute_difference_as_percent_of_the_mean_size": 0.8, "mean_absolute_difference_in_changes_between_members_as_percent_of_their_mean_size": 16.8}, "PBEsol against r²SCAN": {"on_each_member's_sign": {"agree": 2, "disagree": 0}, "on_each_pair's_order": {"agree": 1, "disagree": 0}, "mean_difference": -39.0, "mean_absolute_difference_as_percent_of_the_mean_size": 3.4, "mean_absolute_difference_in_changes_between_members_as_percent_of_their_mean_size": 37.2}, "RPBE against r²SCAN": {"on_each_member's_sign": {"agree": 2, "disagree": 0}, "on_each_pair's_order": {"agree": 1, "disagree": 0}, "mean_difference": 14.5, "mean_absolute_difference_as_percent_of_the_mean_size": 1.6, "mean_absolute_difference_in_changes_between_members_as_percent_of_their_mean_size": 32.7}}}]}